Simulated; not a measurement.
{"subject": "a clean grain boundary", "material": "IrAl (CsCl type)", "boundary": "Σ17 (530)[001] symmetric tilt boundary", "method": "Plane-wave PAW DFT in our DFT code, at 0 K, without vibrations or spin–orbit coupling. The cell is a periodic bicrystal of 112 atoms, with two equivalent boundaries about 15 Å apart. r²SCAN relaxed its atoms (to 0.01 eV/Å, from a shaken start in place of the program's test for saddles) and its third vector, with the other two held at r²SCAN's bulk lattice. The boundary's energy is the bicrystal's excess over the perfect crystal, on the same k-points in the plane. The work of separation is the energy to part one boundary into two faces in the same repeat, so it has no plastic work and no larger reconstruction. The faces are as the cut leaves them, and may keep part of the boundary. r²SCAN relaxed the faces on a coarser mesh, and their energy is on the bicrystal's. The values in PBEsol and RPBE are single points on r²SCAN's structures, scaled evenly to each method's own bulk volume. The bicrystal's mesh has 64 k-points, a Gaussian smearing of 0.15 eV is extrapolated to none, and the smooth cutoff's middle is 570 eV in r²SCAN, 450 eV in PBEsol and 450 eV in RPBE. The search for lower electronic states was on for these energies.", "search": "Potentials only proposed the structures. 702 trials, many with annealing, varied the grains' slide and the boundary's number of atoms, in repeats of up to 2 coincidence cells, at the crystal's own composition. Most ran on the learned potential NEP89, and the learned potential PET-MAD ranked the best. The first two searches, which were independent, ended on the same energy. r²SCAN relaxed 5 candidates, and this is the lowest that ended soundly, or the simplest within 0.003 J/m² plus 0.7% of it. The cut is the weakest that the potential found among 86 flat and wavy ones, with the two weakest compared in r²SCAN.", "lab_check": "Our energies of conducting compounds' boundaries have no lab check, as we found no usable measurement.", "our_tests": "These are of samples from all our crystals. Of 62 boundaries searched again, about three times as long and from other seeds, 4 fell by 3 to 5% in energy and no other by over 1%. In 30, grains 1.7 times as thick changed the energy by 1.3% on average (at most 6.5%), and the excess volume by 0.03 Å (10% of its mean). Relaxing 13 again, with no symmetry and the program's own tolerances and test for saddles, left 12 within 0.5%, while one grain of the other transformed. On six, VASP's r²SCAN was within 3% of our DFT code's in the work of separation, and in the energy within 4%, or 0.003 J/m² for a twin of 0.02.", "doubts": ["Its work of separation is an upper bound, as a larger repeat or a further search may find a weaker cut."], "geometry": {"relation": "The upper grain is the lower one turned by 180° about the boundary's normal.", "disorientation_deg": 28.1, "lower_grain's_directions": {"x": "[001]", "y": "[3-50]"}, "r²SCAN_lattice_constants_A": [2.994, 2.994, 2.994], "in_series": ["symmetric tilt about [001], at 61.9° (the tilt angle, which is 0° on (100))"]}, "boundary_energy_J_m2": {"r²SCAN": 1.499, "PBEsol": 1.461, "RPBE": 1.281}, "work_of_separation_J_m2": {"r²SCAN": 3.16, "PBEsol": 3.36, "RPBE": 2.6}, "agreement": "The methods agree on the sign of the boundary's energy, and span 15% of r²SCAN's value. The methods agree on the sign of the work of separation, and span 24% of r²SCAN's value.", "r²SCAN_form": {"about": "A bond joins unlike atoms within 3.24 Å, so any between like atoms go uncounted. An atom is disturbed if its nearest shells, of twelve or more atoms, lie, as a root mean square, over a tenth of the shortest bond from their places in either grain. A hole's radius is the distance from its middle to the nearest nucleus. Counts are for one boundary.", "excess_volume_A3_per_A2": 0.42, "repeat_in_coincidence_cells": 1, "repeat's_area_A2": 52.3, "the_boundary's_plane_is": "no mirror or glide plane", "disturbed_atoms_per_nm2": 38.3, "net_bonds_missing_per_nm2": 15.3, "bonds_cut_in_separation_per_nm2": 26.8, "shortest_distances_A": {"bicrystal": {"Al–Al": 2.54, "Al–Ir": 2.46, "Ir–Ir": 2.7}, "bulk": {"Al–Al": 2.99, "Al–Ir": 2.59, "Ir–Ir": 2.99}}, "roomiest_hole's_radius_A": {"bicrystal": 2.24, "bulk": 1.67}}, "r²SCAN_sites": {"about": "The 12 most disturbed of the boundary's unlike sites, and then the bulk's.", "columns": ["element", "height_over_the_boundary_A", "in_each_repeat", "bonds", "shortest_bond_A", "mean_bond_A", "voronoi_volume_A3", "bader_charge_e"], "rows": [["Ir", -1.02, 1, 6, 2.48, 2.51, 13.7, -2.15], ["Ir", 0.28, 1, 6, 2.52, 2.58, 14.7, -1.85], ["Al", -1.25, 1, 8, 2.66, 2.75, 16.5, 2.12], ["Al", -0.95, 1, 8, 2.56, 2.75, 16.1, 2.14], ["Ir", -2.41, 1, 6, 2.48, 2.56, 14.3, -1.87], ["Ir", -0.97, 1, 8, 2.58, 2.65, 14.7, -2.61], ["Ir", 2.18, 1, 8, 2.58, 2.61, 13.8, -2.74], ["Al", -0.86, 1, 6, 2.5, 2.53, 14.0, 2.18], ["Al", 1.17, 1, 6, 2.46, 2.57, 14.7, 2.17], ["Al", 2.18, 1, 8, 2.65, 2.79, 16.6, 2.1], ["Al", 1.96, 1, 6, 2.47, 2.52, 13.8, 2.19], ["Al", 0.07, 1, 6, 2.5, 2.56, 14.2, 2.17], ["Ir", "bulk", null, 8, 2.59, 2.59, 13.4, -2.33], ["Al", "bulk", null, 8, 2.59, 2.59, 13.4, 2.33]]}, "r²SCAN_other_forms": [{"repeat_in_coincidence_cells": 1, "boundary_energy_J_m2": 1.504, "excess_volume_A3_per_A2": 0.51}, {"repeat_in_coincidence_cells": 2, "boundary_energy_J_m2": 1.594, "excess_volume_A3_per_A2": 0.5}], "r²SCAN_structure": {"about": "The relaxed bicrystal, in Cartesian Å. One boundary lies at z = 14.80, and the other at about 0.", "cell": [[2.994, 0.0, 0.0], [0.0, 17.456, 0.0], [0.0, 0.0, 29.593]], "atoms": ["Al 1.50 0.31 0.07", "Ir 0.00 10.16 0.28", "Al 1.50 12.11 0.85", "Al 1.50 5.78 1.17", "Ir 0.00 14.19 1.39", "Ir 0.00 7.65 1.71", "Al 1.50 16.07 1.96", "Ir 0.00 0.71 2.18", "Al 1.50 2.91 2.18", "Al 1.50 9.61 2.23", "Ir 0.00 11.60 2.92", "Ir 0.00 4.91 3.10", "Al 1.50 13.65 3.37", "Al 1.50 7.01 3.69", "Ir 0.00 15.72 3.94", "Al 1.50 0.39 4.26", "Ir 0.00 9.06 4.35", "Ir 0.00 2.42 4.67", "Al 1.50 11.09 4.92", "Al 1.50 4.46 5.18", "Ir 0.00 13.16 5.44", "Ir 0.00 6.51 5.78", "Al 1.50 15.23 5.93", "Ir 0.00 17.32 6.35", "Al 1.50 8.55 6.37", "Al 1.50 1.94 6.74", "Ir 0.00 10.60 6.97", "Ir 0.00 3.96 7.28", "Al 1.50 12.65 7.48", "Al 1.50 6.02 7.81", "Ir 0.00 14.74 7.94", "Al 1.50 16.83 8.39", "Ir 0.00 8.08 8.42", "Ir 0.00 1.42 8.84", "Al 1.50 10.10 9.07", "Al 1.50 3.46 9.39", "Ir 0.00 12.17 9.52", "Ir 0.00 5.52 9.82", "Al 1.50 14.24 9.96", "Ir 0.00 16.31 10.43", "Al 1.50 7.59 10.49", "Al 1.50 0.95 10.92", "Ir 0.00 9.63 11.11", "Ir 0.00 2.96 11.41", "Al 1.50 11.59 11.67", "Al 1.50 5.06 11.85", "Ir 0.00 13.73 11.98", "Ir 0.00 7.06 12.39", "Al 1.50 15.82 12.51", "Ir 0.00 0.48 12.96", "Al 1.50 8.93 13.54", "Ir 0.00 4.62 13.78", "Ir 0.00 11.17 13.82", "Al 1.50 2.54 13.85", "Al 1.50 13.27 13.94", "Ir 0.00 15.16 14.57", "Al 1.50 17.15 14.86", "Ir 0.00 7.29 15.08", "Al 1.50 5.34 15.65", "Al 1.50 11.68 15.97", "Ir 0.00 3.26 16.19", "Ir 0.00 9.81 16.51", "Al 1.50 1.38 16.76", "Ir 0.00 16.74 16.98", "Al 1.50 14.55 16.98", "Al 1.50 7.84 17.03", "Ir 0.00 5.86 17.72", "Ir 0.00 12.55 17.90", "Al 1.50 3.81 18.17", "Al 1.50 10.45 18.49", "Ir 0.00 1.74 18.73", "Al 1.50 17.07 19.06", "Ir 0.00 8.40 19.14", "Ir 0.00 15.03 19.47", "Al 1.50 6.37 19.72", "Al 1.50 13.00 19.98", "Ir 0.00 4.29 20.24", "Ir 0.00 10.95 20.58", "Al 1.50 2.23 20.72", "Ir 0.00 0.14 21.14", "Al 1.50 8.90 21.17", "Al 1.50 15.52 21.53", "Ir 0.00 6.85 21.76", "Ir 0.00 13.49 22.08", "Al 1.50 4.81 22.28", "Al 1.50 11.44 22.61", "Ir 0.00 2.72 22.73", "Al 1.50 0.63 23.19", "Ir 0.00 9.38 23.22", "Ir 0.00 16.04 23.64", "Al 1.50 7.35 23.87", "Al 1.50 14.00 24.18", "Ir 0.00 5.28 24.32", "Ir 0.00 11.93 24.62", "Al 1.50 3.22 24.76", "Ir 0.00 1.15 25.23", "Al 1.50 9.87 25.28", "Al 1.50 16.51 25.72", "Ir 0.00 7.83 25.91", "Ir 0.00 14.49 26.21", "Al 1.50 5.87 26.46", "Al 1.50 12.40 26.65", "Ir 0.00 3.73 26.77", "Ir 0.00 10.39 27.18", "Al 1.50 1.63 27.30", "Ir 0.00 16.97 27.76", "Al 1.50 8.52 28.34", "Ir 0.00 12.83 28.57", "Ir 0.00 6.28 28.62", "Al 1.50 14.91 28.65", "Al 1.50 4.19 28.74", "Ir 0.00 2.29 29.37"]}, "run_times": ["search for the boundary's low forms, on the learned potential NEP89 (in LAMMPS) and the learned potential PET-MAD, 2 runs: 454 to 1,197 s each on 16 vCPUs (AMD EPYC).", "r²SCAN relaxation of the bulk, in our DFT code (2 atoms): 16 s on 16 vCPUs (AMD EPYC).", "r²SCAN relaxation of one form of the boundary, with single points of it and of the perfect crystal, in our DFT code, 4 runs (112 atoms): 614 to 775 s each on 16 vCPUs (AMD EPYC).", "r²SCAN relaxation of one form of the boundary, with single points of it and of the perfect crystal, in our DFT code (224 atoms): 911 s on 32 vCPUs (AMD EPYC).", "r²SCAN single points of the bicrystal and the perfect crystal, in our DFT code, 3 runs (112 to 224 atoms): 1,376 to 3,479 s each on 32 vCPUs (AMD EPYC).", "search for the weakest cut, on the learned potential PET-MAD (112 atoms): 121 s on 16 vCPUs (AMD EPYC).", "r²SCAN relaxation and single point of the cleaved cell, in our DFT code, 2 runs (112 atoms): 860 to 1,117 s each on 32 vCPUs (AMD EPYC).", "PBEsol relaxation of the bulk, in our DFT code (2 atoms): 14 s on 16 vCPUs (AMD EPYC).", "PBEsol single points of the bicrystal and the perfect crystal, in our DFT code (112 atoms): 1,071 s on 16 vCPUs (AMD EPYC).", "PBEsol single point of the cleaved cell, in our DFT code (112 atoms): 227 s on 32 vCPUs (AMD EPYC).", "RPBE relaxation of the bulk, in our DFT code (2 atoms): 12 s on 16 vCPUs (AMD EPYC).", "RPBE single points of the bicrystal and the perfect crystal, in our DFT code (112 atoms): 691 s on 16 vCPUs (AMD EPYC).", "RPBE single point of the cleaved cell, in our DFT code (112 atoms): 258 s on 32 vCPUs (AMD EPYC)."]}